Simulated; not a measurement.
{"series": "Paramagnetic Ru on a cation's site, where that cation's formal charge and the defect's charge add to +1, with S = 1/2", "what_changes": "the host or the site, and with them perhaps the atom that holds the spin", "about": "These values are gathered from the members' own records, and the series may have further members that aren't given here. A pair of members is compared in the methods that have both. The methods disagree on it if two put it in opposite orders, each by more than any stated margin, and it's otherwise too close to tell if one is within that margin. Signs are counted likewise. A percentage is null where the mean size is within the margin. Agreement between methods doesn't show that they're right.", "quantities": [{"quantity": "the isotropic hyperfine coupling of ¹⁰¹Ru, in MHz", "methods_and_checks": ["These are calculated by DFT in VASP, in HSE06, a dielectric-dependent PBE0, r²SCAN and PBEsol, all at HSE06's static structure, with no spin–orbit coupling. Even in the hybrids, a small isotropic part can be off by tens of per cent or more for that reason, as each record's tests on radicals show. Each cell has one k-point. For the same spin density a coupling goes as 1/S. Against measured couplings, HSE06's median error in size was 7% for nuclei other than transition-metal guests' own, which passed our check, and 39% for those, which missed it: d³ and d⁵ ions were too small, and the d⁷ and d⁸ ions of Co, Ni and Cu too large."], "members": [{"member": "Ru_Al(-2) in α-Al₂O₃", "note": "never the lowest charge", "HSE06": 56.7, "DD-PBE0": 67.9, "r²SCAN": 72.1, "PBEsol": 12.1}, {"member": "Ru_Hf(-3) in monoclinic HfO₂", "note": "never the lowest charge", "HSE06": -159.0, "DD-PBE0": -158.0, "r²SCAN": -151.0, "PBEsol": -193.0}, {"member": "Ru_Zr(-3) in monoclinic ZrO₂", "note": "a small coupling of Zr is rough; never the lowest charge", "HSE06": 42.8, "DD-PBE0": 42.5, "r²SCAN": 52.4, "PBEsol": 15.3}], "agreement": {"margin": 1.0, "all methods": {"on_each_member's_sign": {"agree": 3, "disagree": 0}, "on_each_pair's_order": {"agree": 2, "disagree": 1}}, "DD-PBE0 against HSE06": {"on_each_member's_sign": {"agree": 3, "disagree": 0}, "on_each_pair's_order": {"agree": 3, "disagree": 0}, "mean_difference": 3.97, "mean_absolute_difference_as_percent_of_the_mean_size": 4.8, "mean_absolute_difference_in_changes_between_members_as_percent_of_their_mean_size": 5.3}, "r²SCAN against HSE06": {"on_each_member's_sign": {"agree": 3, "disagree": 0}, "on_each_pair's_order": {"agree": 3, "disagree": 0}, "mean_difference": 11.0, "mean_absolute_difference_as_percent_of_the_mean_size": 12.8, "mean_absolute_difference_in_changes_between_members_as_percent_of_their_mean_size": 3.4}, "PBEsol against HSE06": {"on_each_member's_sign": {"agree": 3, "disagree": 0}, "on_each_pair's_order": {"agree": 2, "disagree": 1}, "mean_difference": -35.4, "mean_absolute_difference_as_percent_of_the_mean_size": 41.0, "mean_absolute_difference_in_changes_between_members_as_percent_of_their_mean_size": 7.9}}}, {"quantity": "the net spin in the space that is nearer to the guest than to any other atom, in electrons", "methods_and_checks": ["These are calculated by DFT in VASP, in HSE06, a dielectric-dependent PBE0, r²SCAN and PBEsol, all at HSE06's static structure, with no spin–orbit coupling. Even in the hybrids, a small isotropic part can be off by tens of per cent or more for that reason, as each record's tests on radicals show. Each cell has one k-point. For the same spin density a coupling goes as 1/S. Against measured couplings, HSE06's median error in size was 7% for nuclei other than transition-metal guests' own, which passed our check, and 39% for those, which missed it: d³ and d⁵ ions were too small, and the d⁷ and d⁸ ions of Co, Ni and Cu too large."], "members": [{"member": "Ru_Al(-2) in α-Al₂O₃", "note": "never the lowest charge", "HSE06": 0.811, "DD-PBE0": 0.82, "r²SCAN": 0.8, "PBEsol": 0.726}, {"member": "Ru_Hf(-3) in monoclinic HfO₂", "note": "never the lowest charge", "HSE06": 0.938, "DD-PBE0": 0.936, "r²SCAN": 0.933, "PBEsol": 0.905}, {"member": "Ru_Zr(-3) in monoclinic ZrO₂", "note": "a small coupling of Zr is rough; never the lowest charge", "HSE06": 0.928, "DD-PBE0": 0.92, "r²SCAN": 0.907, "PBEsol": 0.856}], "agreement": {"margin": 0.02, "all methods": {"on_each_member's_sign": {"agree": 3, "disagree": 0}, "on_each_pair's_order": {"agree": 2, "disagree": 0, "too_close_to_tell": 1}}, "DD-PBE0 against HSE06": {"on_each_member's_sign": {"agree": 3, "disagree": 0}, "on_each_pair's_order": {"agree": 2, "disagree": 0, "too_close_to_tell": 1}, "mean_difference": -0.000333, "mean_absolute_difference_as_percent_of_the_mean_size": 0.7, "mean_absolute_difference_in_changes_between_members_as_percent_of_their_mean_size": 13.4}, "r²SCAN against HSE06": {"on_each_member's_sign": {"agree": 3, "disagree": 0}, "on_each_pair's_order": {"agree": 2, "disagree": 0, "too_close_to_tell": 1}, "mean_difference": -0.0123, "mean_absolute_difference_as_percent_of_the_mean_size": 1.4, "mean_absolute_difference_in_changes_between_members_as_percent_of_their_mean_size": 12.6}, "PBEsol against HSE06": {"on_each_member's_sign": {"agree": 3, "disagree": 0}, "on_each_pair's_order": {"agree": 2, "disagree": 0, "too_close_to_tell": 1}, "mean_difference": -0.0633, "mean_absolute_difference_as_percent_of_the_mean_size": 7.1, "mean_absolute_difference_in_changes_between_members_as_percent_of_their_mean_size": 40.9}}}]}